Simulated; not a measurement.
{"material": "P-4m2 HgCdTe₂(100) [zincblende (110)] on P-43m Cu₃TaTe₄(110)", "family": "junctions of semiconductors and insulators", "design": {"substrate": "Cu3TaTe4", "film": "HgCdTe2", "fit": 1}, "method": "One abrupt interface between two stoichiometric slabs in vacuum, at 0 K, with the film strained to the substrate. Indices are on the axes of each space group's standard setting. Each crystal was relaxed beforehand in r²SCAN+rVV10 in VASP. The learned potential PET-MAD ranked its faces and endings, and with D3 chose the arrangement, and but for magnetic metals and some other magnets set the film's thinning and inner displacements and each slab's far face, which DFT holds as they are. r²SCAN+rVV10 in our DFT code (PAW, 480 eV, dipole correction) relaxed up to 6 Å on each side of the interface, and the same atoms of each slab alone, for up to three pairs of endings. The values are those of the pair with the highest work of separation less the cost of its two cuts, which is the potential's less what the bare slabs gain in DFT. Band edges are those of the unstrained bulk crystals in HSE06, plus any spin–orbit shift from r²SCAN in VASP, lined up by the atoms' potentials in each slab's middle, and followed to the interface along any field there.", "check_against_measurements": {"summary": "The valence offsets were compared with published measurements on 103 pairs, whatever face was measured, and the conduction offsets on 40, many of them derived from measured gaps. They were 0.91 and 0.93 eV off (root mean square). Half of the valence offsets were within 0.38 eV, but 19 missed by over 1 eV, and the worst by 3.9 eV. Sorted afterwards, those with a face that is said to be made neutral by a partly filled plane, or with a warning of a field, did no better than predicting no change, and those with a gap of over 6 eV were about 1.2 eV off. The work and the dipole are unchecked. About a fifth of the library was added after this comparison: most of its magnets, ordered alloys and semimetals, every crystal of over 24 atoms, and those with Pr, Nd or a noble gas.", "properties": {"valence offset": {"bar": "missed, with a mean error in a change of 0.92 eV, against a bar of 0.35 and 1.76 for predicting no change", "least_change_taken_as_resolved": "0.95 eV"}, "conduction offset": {"bar": "missed, with a mean error in a change of 0.70 eV, against a bar of 0.35 and 1.42 for predicting no change", "least_change_taken_as_resolved": "0.95 eV"}}}, "warnings": ["Spin–orbit coupling may close or invert HgCdTe₂'s gap, which these edges don't allow for, so they may be out by a few tenths of an eV.", "Under this face, HgCdTe₂'s ordered cell has planes with unlike shares of Hg and Cd, where a random alloy's are alike. So its bare levels and the values belong to this ordering and ending, and needn't be the alloy's.", "HgCdTe₂ is a small ordered cell, which stands for a crystal whose mixed atoms are usually disordered. Its gap and band edges may differ from a random one's by a few tenths of an eV.", "Nothing tests how far the two crystals would react in time, or whether this interface could be grown. Other faces, endings or oxygen contents can give very different values."], "caution": "Some of these results are doubtful; see the notes after them.", "substrate": {"formula": "Cu3TaTe4", "space_group": "P-43m", "lattice_lengths_A": [5.907, 5.907, 5.907], "face": "(110)", "cells_in_the_ending": 1, "outer_planes_before_relaxing": "CuTe, CuTaTe₂ at 2.2 Å (the cut goes through a plane of Cu₂Te₂, and leaves it partly filled, with CuTe)", "on_the_relaxed_bare_face": "each element's outermost atom lies at a depth of 0.0 Å for Te, 0.5 Å for Cu and 2.2 Å for Ta", "hse06_gap_eV": 1.63, "r2scan_rvv10_gap_without_spin_orbit_coupling_eV": 1.26, "spin_orbit_coupling_included": true, "bare_ionisation_energy_eV": 4.85, "bare_electron_affinity_eV": 3.21}, "film": {"formula": "HgCdTe2", "space_group": "P-4m2", "lattice_lengths_A": [4.609, 4.609, 6.555], "face": "(100)", "cells_in_the_ending": 1, "outer_planes_before_relaxing": "CdTe, HgTe at 2.3 Å", "on_the_relaxed_bare_face": "each element's outermost atom lies at a depth of 0.0 Å for Te, 0.8 Å for Cd and 2.3 Å for Hg", "note": "The lattice lengths are the unstrained crystal's, and the bare levels the strained film's.", "hse06_gap_eV": 0.43, "r2scan_rvv10_gap_without_spin_orbit_coupling_eV": 0.29, "spin_orbit_coupling_included": true, "bare_ionisation_energy_eV": 5.15, "bare_electron_affinity_eV": 4.72}, "fit": "3 cells of HgCdTe₂(100) on 2 of Cu₃TaTe₄(110), with [011] along [1-10], in 98.7 Å² and 156 atoms; the film is strained by +4.7% and +4.1% in the plane and −3.5% along its normal", "values": {"valence_offset_eV": -0.06, "conduction_offset_eV": -1.26, "work_of_separation_J_per_m2": 0.51, "shortest_distance_across_A": 2.48, "interface_dipole_eV": 0.25, "alignment": "between types I and II, as the two valence edges are nearly level"}, "standard_errors": {"valence_offset_eV": 0.2, "conduction_offset_eV": 0.2, "interface_dipole_eV": 0.2}, "definitions": {"valence_offset_eV": "The film's valence edge less the substrate's.", "conduction_offset_eV": "The film's conduction edge less the substrate's.", "work_of_separation_J_per_m2": "The energy to part the interface into two relaxed slabs, with the film still strained.", "shortest_distance_across_A": "The shortest distance between an atom of the substrate and one of the film.", "interface_dipole_eV": "How far joining raises the film's levels against the substrate's, from where a common vacuum level puts them.", "standard_errors": "Rough allowances for tied endings, a field in a slab, charge in r²SCAN's bands or a semimetal's gap on the k-mesh. They aren't statistical, and leave out the method's own error."}, "search": ["the learned potential PET-MAD, with D3's dispersion, relaxed 64 placings of 2 pairs of endings, and has a work of separation of 0.58 J/m² for this one", "Cu₃TaTe₄ ends, before relaxing and in one cell of its face, in CuTe, CuTaTe₂ at 2.2 Å (the cut goes through a plane of Cu₂Te₂, and leaves it partly filled, with CuTe)", "HgCdTe₂ ends, before relaxing and in one cell of its face, in CdTe, HgTe at 2.3 Å", "HgCdTe₂'s indices are on its ordered cell's axes, and its (100) is the (110) face of its parent zincblende"], "other_endings": ["in the same DFT with HgCdTe₂ ending in HgTe, CdTe at 2.3 Å, which ranks 0.04 J/m² behind: valence offset −0.28 eV, conduction offset −1.48 eV, dipole +0.14 eV and work of separation 0.47 J/m², with a bare ionisation energy of 5.27 eV for HgCdTe₂ and Te–Cu nearest across (its joined cell's furthest atom, of Cu, moved 2.98 Å; less sure, for charge in r²SCAN's own bands and a rearranged joined cell)"], "bonding": "shortest distance across 2.48 Å (Te–Cu, the film's atom first); contacts within 1.17 times their covalent radii and 0.7 Å of both atoms' shortest: Te–Cu 2.0 per nm² at 2.48–2.50 Å, Cd–Te 2.0 per nm² at 2.82–3.16 Å", "structure": {"cell_A": [[0.0, 8.354, 0.0], [-11.815, 0.0, 0.0], [0.0, 0.0, 60.48]], "symbols": "Te Cu Cu Ta Te Te Te Cu Cu Te Cu Ta Te Te Te Cu Cu Te Cu Ta Te Te Te Cu Cu Te Cu Ta Te Te Te Cu Cu Te Cu Ta Te Te Te Cu Cu Te Cu Ta Te Te Cu Te Te Cu Cu Ta Te Te Te Cu Cu Te Cu Ta Te Te Te Cu Cu Te Cu Ta Te Te Te Cu Cu Te Cu Ta Te Te Te Cu Cu Te Cu Ta Te Te Te Cu Cu Te Cu Ta Te Te Cu Te Hg Te Cd Te Hg Te Cd Te Hg Te Cd Te Hg Te Cd Te Hg Te Cd Te Hg Te Cd Te Hg Te Cd Te Hg Te Cd Te Hg Te Cd Te Hg Te Cd Te Hg Te Cd Te Hg Te Cd Te Hg Te Cd Te Hg Te Cd Te Hg Te Cd Te", "substrate_atoms": 96, "positions_from_the_learned_potential_A": [[-1.4, 0.06, 6.68], [-2.77, 2.04, 7.21], [-5.9, 8.35, 8.87], [-2.95, 8.34, 8.87], [-4.53, 2.21, 8.95], [-4.45, 6.2, 8.81], [-1.43, 4.18, 10.89], [-2.99, 6.25, 10.95], [-2.93, 2.08, 10.99], [-1.42, 8.33, 11.04], [-5.91, 4.18, 13.06], [-2.95, 4.18, 13.06], [-4.48, 6.34, 13.06], [-4.48, 2.01, 13.06], [-1.42, 0.0, 15.07], [-2.95, 2.09, 15.14], [-2.95, 6.27, 15.14], [-1.42, 4.18, 15.22], [-5.91, 0.0, 17.23], [-2.95, 0.0, 17.23], [-4.48, 2.16, 17.23], [-4.48, 6.19, 17.23], [-1.42, 4.18, 19.25], [-2.95, 6.27, 19.32], [-2.95, 2.09, 19.32], [-1.42, 0.0, 19.4], [-5.91, 4.18, 21.41], [-2.95, 4.18, 21.41], [-4.48, 6.34, 21.41], [-4.48, 2.01, 21.41], [-1.42, 0.0, 23.42], [-2.95, 2.09, 23.5], [-2.95, 6.27, 23.5], [-1.42, 4.18, 23.57], [-5.91, 0.0, 25.59], [-2.95, 0.0, 25.59], [-4.48, 2.16, 25.59], [-4.48, 6.19, 25.59], [-1.37, 4.01, 27.47], [-2.79, 6.18, 27.58], [-3.01, 2.01, 27.67], [-1.4, 8.34, 27.75], [-5.75, 4.46, 29.59], [-2.87, 4.03, 29.66], [-4.03, 6.43, 29.84], [-4.66, 2.13, 29.66], [-2.46, 5.77, 31.73], [-1.47, 3.43, 31.85], [-7.31, 0.06, 6.68], [-8.68, 2.04, 7.21], [-11.8, 8.35, 8.87], [-8.86, 8.34, 8.87], [-10.43, 2.21, 8.95], [-10.35, 6.2, 8.81], [-7.33, 4.18, 10.89], [-8.9, 6.25, 10.95], [-8.84, 2.08, 10.99], [-7.33, 8.33, 11.04], [0.0, 4.18, 13.06], [-8.86, 4.18, 13.06], [-10.39, 6.34, 13.06], [-10.39, 2.01, 13.06], [-7.33, 0.0, 15.07], [-8.86, 2.09, 15.14], [-8.86, 6.27, 15.14], [-7.33, 4.18, 15.22], [0.0, 0.0, 17.23], [-8.86, 0.0, 17.23], [-10.39, 2.16, 17.23], [-10.39, 6.19, 17.23], [-7.33, 4.18, 19.25], [-8.86, 6.27, 19.32], [-8.86, 2.09, 19.32], [-7.33, 0.0, 19.4], [0.0, 4.18, 21.41], [-8.86, 4.18, 21.41], [-10.39, 6.34, 21.41], [-10.39, 2.01, 21.41], [-7.33, 0.0, 23.42], [-8.86, 2.09, 23.5], [-8.86, 6.27, 23.5], [-7.33, 4.18, 23.57], [0.0, 0.0, 25.59], [-8.86, 0.0, 25.59], [-10.39, 2.16, 25.59], [-10.39, 6.19, 25.59], [-7.35, 4.3, 27.51], [-8.98, 6.31, 27.72], [-8.81, 2.16, 27.69], [-7.36, 0.0, 27.76], [-11.71, 3.86, 29.53], [-8.71, 4.39, 29.79], [-10.6, 6.23, 29.78], [-9.87, 2.0, 30.07], [-10.71, 3.93, 31.7], [-7.06, 5.54, 31.51], [-3.21, 5.3, 53.08], [-1.95, 2.9, 53.8], [-2.92, 1.52, 51.51], [-1.87, 7.18, 51.46], [-2.95, 5.66, 49.24], [-1.9, 2.96, 49.24], [-2.92, 1.48, 47.01], [-1.88, 7.13, 47.01], [-2.95, 5.66, 44.79], [-1.9, 2.96, 44.79], [-2.92, 1.48, 42.57], [-1.88, 7.13, 42.57], [-2.95, 5.66, 40.35], [-1.9, 2.96, 40.34], [-2.92, 1.48, 38.12], [-1.88, 7.13, 38.12], [-2.99, 5.73, 35.9], [-1.96, 3.01, 35.92], [-3.08, 1.55, 33.78], [-1.89, 7.26, 33.65], [-7.15, 8.08, 53.08], [-5.89, 5.68, 53.8], [-6.85, 4.3, 51.51], [-5.81, 1.61, 51.46], [-6.88, 0.09, 49.24], [-5.84, 5.74, 49.24], [-6.86, 4.27, 47.01], [-5.82, 1.56, 47.01], [-6.88, 0.09, 44.79], [-5.84, 5.74, 44.79], [-6.86, 4.27, 42.57], [-5.82, 1.56, 42.57], [-6.88, 0.09, 40.35], [-5.84, 5.74, 40.34], [-6.86, 4.27, 38.12], [-5.82, 1.56, 38.12], [-6.63, 0.22, 35.73], [-5.84, 5.73, 35.87], [-6.79, 3.96, 33.88], [-5.84, 1.39, 33.31], [-11.09, 2.52, 53.08], [-9.83, 0.11, 53.8], [-10.79, 7.09, 51.51], [-9.75, 4.39, 51.46], [-10.82, 2.88, 49.24], [-9.78, 0.17, 49.24], [-10.8, 7.05, 47.01], [-9.76, 4.35, 47.01], [-10.82, 2.88, 44.79], [-9.78, 0.17, 44.79], [-10.8, 7.05, 42.57], [-9.76, 4.35, 42.57], [-10.82, 2.88, 40.35], [-9.78, 0.17, 40.34], [-10.8, 7.05, 38.12], [-9.76, 4.35, 38.12], [-10.94, 2.76, 36.0], [-9.66, 0.21, 35.94], [-11.01, 6.8, 34.27], [-9.74, 4.33, 33.95]], "relaxed_positions_A": [[-1.4, 0.06, 6.68], [-2.77, 2.04, 7.21], [-5.9, 8.35, 8.87], [-2.95, 8.34, 8.87], [-4.53, 2.21, 8.95], [-4.45, 6.2, 8.81], [-1.43, 4.18, 10.89], [-2.99, 6.25, 10.95], [-2.93, 2.08, 10.99], [-1.42, 8.33, 11.04], [-5.91, 4.18, 13.06], [-2.95, 4.18, 13.06], [-4.48, 6.34, 13.06], [-4.48, 2.01, 13.06], [-1.42, 0.0, 15.07], [-2.95, 2.09, 15.14], [-2.95, 6.27, 15.14], [-1.42, 4.18, 15.22], [-5.91, 0.0, 17.23], [-2.95, 0.0, 17.23], [-4.48, 2.16, 17.23], [-4.48, 6.19, 17.23], [-1.42, 4.18, 19.25], [-2.95, 6.27, 19.32], [-2.95, 2.09, 19.32], [-1.42, 0.0, 19.4], [-5.91, 4.18, 21.41], [-2.95, 4.18, 21.41], [-4.48, 6.34, 21.41], [-4.48, 2.01, 21.41], [-1.42, 0.0, 23.42], [-2.95, 2.09, 23.5], [-2.95, 6.27, 23.5], [-1.42, 4.18, 23.57], [-5.91, 0.0, 25.59], [-2.95, 0.0, 25.59], [-4.48, 2.16, 25.59], [-4.48, 6.19, 25.59], [-1.38, 4.01, 27.46], [-2.78, 6.19, 27.58], [-3.02, 2.01, 27.67], [-1.39, 8.35, 27.74], [-5.77, 4.46, 29.63], [-2.88, 4.03, 29.66], [-4.04, 6.42, 29.82], [-4.65, 2.12, 29.7], [-2.51, 5.79, 31.74], [-1.48, 3.49, 31.87], [-7.31, 0.06, 6.68], [-8.68, 2.04, 7.21], [-11.8, 8.35, 8.87], [-8.86, 8.34, 8.87], [-10.43, 2.21, 8.95], [-10.35, 6.2, 8.81], [-7.33, 4.18, 10.89], [-8.9, 6.25, 10.95], [-8.84, 2.08, 10.99], [-7.33, 8.33, 11.04], [0.0, 4.18, 13.06], [-8.86, 4.18, 13.06], [-10.39, 6.34, 13.06], [-10.39, 2.01, 13.06], [-7.33, 0.0, 15.07], [-8.86, 2.09, 15.14], [-8.86, 6.27, 15.14], [-7.33, 4.18, 15.22], [0.0, 0.0, 17.23], [-8.86, 0.0, 17.23], [-10.39, 2.16, 17.23], [-10.39, 6.19, 17.23], [-7.33, 4.18, 19.25], [-8.86, 6.27, 19.32], [-8.86, 2.09, 19.32], [-7.33, 0.0, 19.4], [0.0, 4.18, 21.41], [-8.86, 4.18, 21.41], [-10.39, 6.34, 21.41], [-10.39, 2.01, 21.41], [-7.33, 0.0, 23.42], [-8.86, 2.09, 23.5], [-8.86, 6.27, 23.5], [-7.33, 4.18, 23.57], [0.0, 0.0, 25.59], [-8.86, 0.0, 25.59], [-10.39, 2.16, 25.59], [-10.39, 6.19, 25.59], [-7.33, 4.3, 27.52], [-8.95, 6.3, 27.7], [-8.78, 2.17, 27.66], [-7.34, 0.01, 27.76], [-11.71, 3.91, 29.52], [-8.69, 4.4, 29.81], [-10.57, 6.25, 29.75], [-9.91, 2.03, 30.02], [-10.72, 3.95, 31.7], [-7.07, 5.5, 31.58], [-3.23, 5.29, 53.09], [-1.97, 2.89, 53.82], [-2.93, 1.51, 51.52], [-1.89, 7.17, 51.48], [-2.96, 5.65, 49.25], [-1.92, 2.94, 49.25], [-2.94, 1.47, 47.03], [-1.9, 7.12, 47.03], [-2.96, 5.65, 44.81], [-1.92, 2.94, 44.8], [-2.94, 1.47, 42.58], [-1.9, 7.12, 42.58], [-2.96, 5.65, 40.36], [-1.92, 2.94, 40.36], [-2.94, 1.47, 38.14], [-1.9, 7.12, 38.14], [-3.0, 5.75, 35.87], [-1.99, 3.01, 35.95], [-3.1, 1.57, 33.79], [-1.91, 7.28, 33.65], [-7.16, 8.07, 53.09], [-5.91, 5.67, 53.82], [-6.87, 4.29, 51.52], [-5.83, 1.6, 51.48], [-6.9, 0.08, 49.25], [-5.86, 5.73, 49.25], [-6.88, 4.26, 47.03], [-5.84, 1.55, 47.03], [-6.9, 0.08, 44.81], [-5.86, 5.73, 44.8], [-6.88, 4.26, 42.58], [-5.84, 1.55, 42.58], [-6.9, 0.08, 40.36], [-5.86, 5.73, 40.36], [-6.88, 4.26, 38.14], [-5.84, 1.55, 38.14], [-6.6, 0.19, 35.75], [-5.85, 5.7, 35.89], [-6.83, 3.92, 33.9], [-5.86, 1.36, 33.33], [-11.1, 2.51, 53.09], [-9.84, 0.1, 53.82], [-10.81, 7.08, 51.52], [-9.76, 4.38, 51.48], [-10.84, 2.87, 49.25], [-9.8, 0.16, 49.25], [-10.82, 7.04, 47.03], [-9.78, 4.34, 47.03], [-10.84, 2.87, 44.81], [-9.8, 0.16, 44.8], [-10.82, 7.04, 42.58], [-9.78, 4.34, 42.58], [-10.84, 2.87, 40.36], [-9.8, 0.16, 40.36], [-10.82, 7.04, 38.14], [-9.78, 4.34, 38.14], [-10.97, 2.75, 35.98], [-9.68, 0.2, 35.96], [-11.04, 6.8, 34.31], [-9.79, 4.33, 33.97]], "largest_force_eV_per_A": 0.036}, "notes_on_the_results": {"warnings": ["Cu₃TaTe₄'s bare levels, and so the dipole, are those of its partly filled plane, and may be far from a real surface's. So may the line-up, where the crystals hardly bond.", "In r²SCAN's narrower gaps the two crystals' bands overlap, so charge that passes between them may make the offsets too small.", "The joined cell has rearranged, moving an atom of Cu in Cu₃TaTe₄ by 3.0 Å, and another search could end elsewhere."]}, "run_times": ["structure search with the learned potential PET-MAD and D3 (156 atoms): 307 s on 16 vCPUs (AMD EPYC).", "r²SCAN+rVV10 potentials and edges of a bulk crystal in our DFT code, 2 runs (4 to 8 atoms): 4 to 8 s each on 16 vCPUs (AMD EPYC).", "HSE06 band edges of a bulk crystal in our DFT code, 2 runs (4 to 8 atoms): 8 to 18 s each on 16 vCPUs (AMD EPYC).", "r²SCAN+rVV10 relaxation of a slab in our DFT code, 5 runs (60 to 156 atoms): 30 to 880 s each on 16 vCPUs (AMD EPYC, Intel Xeon).", "r²SCAN+rVV10 single point of a slab in our DFT code, 5 runs (60 to 156 atoms): 43 to 565 s each on 16 vCPUs (AMD EPYC, Intel Xeon)."]}